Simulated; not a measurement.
{"formula": "CaSbTe2F", "space_group": "P4/nmm", "property": "Bader charges", "method": {"name": "r²SCAN+rVV10, with Bader's analysis of the density", "program": "our DFT code", "known_error": "In our tests on over 100 crystals, our DFT code's and VASP's mean charges of an element differed by 0.01 e in the median, and by about 0.3 e at most, in perchlorates, where our DFT code's match a calculation with all the electrons."}, "notes": ["Sites are numbered by element in the order of the structure's list, and are given only where an element's atoms differ by 0.05 e or more.", "A Bader charge is not an oxidation state: in a salt it's usually smaller, and in an alloy it also counts how the atoms share the space.", "Our own script averages the atoms' charges, and gives any maximum of the density on a bond between two like atoms of a non-metal or metalloid to those atoms.", "Electrons between the atoms, as in an electride, count as an atom's unless the density has a maximum there.", "The values leave out spin–orbit coupling."], "caution": "The crystal's structure or ground state is in some doubt; see the notes after the results.", "structure": {"origin_choice": 2, "cell": {"a": 4.192, "c": 15.173}, "sites": [["Ca", "2c", 0.25, 0.25, 0.0797], ["Sb", "2c", 0.25, 0.25, 0.6404], ["Te", "2c", 0.25, 0.25, 0.3959], ["Te", "2c", 0.25, 0.25, 0.8222], ["F", "2a", 0.75, 0.25, 0]], "relaxed_in": "r²SCAN+rVV10", "starting_structure": "a guess, made by putting other elements into a structure that a learned potential had relaxed, and scaling its cell"}, "values": {"mean_charges_e": {"Ca": 1.61, "Sb": 0.59, "Te": -0.66, "F": -0.88}, "charges_of_unlike_sites_e": {"Te1": -0.42, "Te2": -0.9}, "mean_basin_volumes_Å3": {"Ca": 13.4, "Sb": 25.7, "Te": 40.1, "F": 13.9}}, "ground_state": {"method": "r²SCAN+rVV10", "program": "our DFT code", "energy_above_hull_meV_per_atom": 77, "magnetic_order": "none"}, "notes_on_the_results": {"notes": ["The remaining notes are on the crystal's structure and ground state.", "The ground state's bands, in r²SCAN+rVV10, touch or overlap only slightly, and that functional can close a real gap."]}, "run_times": {"this_property": ["Our DFT code, r²SCAN+rVV10 single point with Bader charges (10 atoms, 243 k-points): 23 s on 4 vCPUs (AMD EPYC)."]}}